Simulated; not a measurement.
{"formula": "Cs2(AsF6)F2", "space_group": "C2/m", "property": "band gap", "method": {"name": "HSE06, without phonons or spin–orbit coupling", "program": "dft", "known_error": "We have no test on such magnets, and in our tests on 44 magnetic insulators of 3d metals HSE06 missed the measured gap by 0.7 eV on average."}, "notes": ["Coordinates of k are in the reciprocal axes of the conventional cell.", "The remaining notes are on the crystal's structure and ground state.", "r²SCAN can choose the wrong magnetic order, or give one to a crystal that really has none."], "caution": "The crystal's structure or ground state is in some doubt; see the notes after the results.", "structure": {"cell": {"a": 11.879, "b": 8.474, "c": 5.292, "beta": 112.93}, "sites": [["Cs", "4i", 0.3221, 0, 0.7124], ["As", "2a", 0, 0, 0], ["F", "4i", 0.0833, 0, 0.7952], ["F", "4i", 0.4357, 0, 0.3129], ["F", "8j", 0.0967, 0.1453, 0.2065]], "relaxed_in": "r²SCAN", "starting_structure": "a guess, made by putting other elements into a known structure and scaling its cell"}, "values": {"band_gap_eV": 4.39, "gap_type": "direct", "valence_top_at": "zone-boundary point k = (1, 0, 0)", "conduction_bottom_at": "zone-boundary point k = (1, 0, 0)", "least_direct_gap_eV": 4.39, "sizes_of_the_largest_moments_within_atomic_spheres_μB": {"F": 0.48}}, "ground_state": {"method": "r²SCAN", "program": "dft", "energy_above_hull_meV_per_atom": 47, "band_gap_eV": 2.44, "magnetic_order": "ferromagnetic", "kind_of_order_is_decided_in_this_method": false}, "notes_on_the_results": {"notes": ["Both edges belong to the minority spin.", "The valence bands are as high at Γ, to within 0.01 eV.", "The remaining notes are on the crystal's structure and ground state.", "The magnetic order is undecided, since the lowest states are too close to rank with confidence."]}, "run_times": {"this_property": ["HSE06 single point with band energies (11 atoms, 36 k-points, bands at 7 k-points, spin-polarised): 40 s on 16 vCPUs (Intel Xeon)."]}}